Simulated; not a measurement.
{"property": "segregation of a dopant, solute or vacancy to a planar fault", "host": "Cu", "host_structure": "fcc", "fault": "top of the slip by 1/6[1 1 -2] on (1 1 1)", "guest": "Pb on a site of Cu", "series": ["Guests on sites of Cu at the top of the slip by 1/6[1 1 -2] on (1 1 1) in fcc Cu"], "definition": "A segregation energy is that of the cell with the guest at a site, less that with it at the reference, 11.4 Å from the fault's middle. A negative one means that the fault binds the guest. The crystal has slipped by 0.53 of the vector, where its energy is highest, so a negative one lowers the barrier to slip.", "method": "r²SCAN, with plane waves and PAW, in a fixed periodic cell of 132 sites, in which the faults lie 23 Å apart and the guest 8.8 Å from its images. The learned potential PET-MAD, which knows no charge, relaxed 15 starts, with the guest or its neighbours pushed off each site. r²SCAN relaxed every atom, from each ideal site, keeping each start's symmetry, with each atomic plane's centre held sideways. The plane waves faded out smoothly about a cutoff of 450 eV, with Gaussian smearing of 0.2 eV, and energies are taken to zero width. It was relaxed on 4×4×1 k-points, and its energy is on 7×7×2. The DFT code's search for lower electronic states ran on each final structure, on the coarser mesh, and included magnetic ones. PBEsol and RPBE repeated the main sites as single points on r²SCAN's structures, at 360 and 360 eV. The structures were scaled by 0.997 for PBEsol and 1.027 for RPBE, which brings the pure host to that functional's own volume. There is no spin–orbit coupling, and no vibration or temperature. Neighbours are listed out to 3.08 Å, or to 1.22 times the nearest one's distance if that is more.", "known_errors": "These segregation energies haven't been checked against measurements. Wider or longer cells, or denser k-meshes, moved the energies of ten substitutional solutes in nonmagnetic elemental metals by 0.005 eV (5%) on average, and at most by 0.02. Larger cells weren't tried in compounds. A search with three times the starts and no symmetry changed one of 13 cases drawn at random, none of them an interstitial, by over 0.01 eV. That was Ni in TiN, by 0.06, which can leave its site in several directions. A metal's expansion is an estimate, corrected by the finer mesh's stress and a guessed stiffness, and can differ by 0.05 Å from its relaxed structure's.", "segregation_energy_on_the_site_nearest_the_fault's_middle_eV": {"r2SCAN": -0.186, "PBEsol": -0.195, "RPBE": -0.162}, "agreement": "The methods agree on the sign. They span 0.033, or 18% of their mean size.", "sites": [{"height_ang": -1.06, "segregation_energy_eV": {"r2SCAN": -0.186, "PBEsol": -0.195, "RPBE": -0.162}, "r2SCAN": {"without_the_guest": {"neighbours_ang": "2 Cu at 2.471, 9 Cu at 2.529, 1 Cu at 3.018, 1 Cu at 3.081", "bader_charge_e": 0.0}, "neighbours_ang": "4 Cu at 2.614, 4 Cu at 2.649, 3 Cu at 2.686, 1 Cu at 3.023, 1 Cu at 3.090", "move_off_the_site_ang": 0.05, "bader_charge_e": 0.13, "segregation_on_the_coarser_mesh_eV": -0.186}}, {"height_ang": -3.13, "segregation_energy_eV": {"r2SCAN": -0.036, "PBEsol": -0.039, "RPBE": -0.029}, "r2SCAN": {"without_the_guest": {"neighbours_ang": "12 Cu at 2.529", "bader_charge_e": 0.0}, "neighbours_ang": "6 Cu at 2.631, 2 Cu at 2.666, 4 Cu at 2.674", "move_off_the_site_ang": 0.02, "bader_charge_e": 0.13, "segregation_on_the_coarser_mesh_eV": -0.046}}, {"height_ang": -5.19, "segregation_energy_eV": {"r2SCAN": -0.004}, "r2SCAN": {"without_the_guest": {"neighbours_ang": "12 Cu at 2.528", "bader_charge_e": 0.0}, "neighbours_ang": "6 Cu at 2.632, 6 Cu at 2.667", "move_off_the_site_ang": 0.0, "bader_charge_e": 0.12, "segregation_on_the_coarser_mesh_eV": -0.011}}, {"height_ang": -9.32, "segregation_energy_eV": {"r2SCAN": -0.001}, "r2SCAN": {"without_the_guest": {"neighbours_ang": "12 Cu at 2.528", "bader_charge_e": 0.0}, "neighbours_ang": "6 Cu at 2.633, 6 Cu at 2.666", "move_off_the_site_ang": 0.0, "bader_charge_e": 0.12, "segregation_on_the_coarser_mesh_eV": -0.003}}, {"height_ang": -11.39, "role": "the reference", "stands_at_eV": 0.0, "r2SCAN": {"without_the_guest": {"neighbours_ang": "12 Cu at 2.528", "bader_charge_e": 0.0}, "neighbours_ang": "6 Cu at 2.632, 6 Cu at 2.666", "move_off_the_site_ang": 0.0, "bader_charge_e": 0.12}}], "change_in_the_fault's_energy_for_each_percent_of_those_sites_mJ_per_m2": {"about": "It's an estimate for dilute guests spread at random, with no segregation. One part sums the energies on the 6 atomic planes of Cu nearest the fault, and is uncertain by about 0.9, from the reference alone. The other is from the fault's own stress, as each per cent changes the lattice by +0.416%, taken as alike along all axes.", "r2SCAN": -9.7, "its_parts": {"from_the_sites": -13.1, "from_the_lattice": 3.4}}, "relaxation_volume_at_the_reference_from_the_cell's_pressure_r2SCAN_ang3": 14.3, "clean_fault_r2SCAN": {"energy_mJ_per_m2": 187, "expansion_along_the_normal_ang": 0.06, "volume_for_each_site_ang3": 11.46}, "perfect_crystal_r2SCAN": {"space_group": "Fm-3m (225)", "unstrained_cell_to_which_the_indices_refer": {"a_ang": 3.576, "b_ang": 3.576, "c_ang": 3.576, "alpha": 90.0, "beta": 90.0, "gamma": 90.0}, "bulk_modulus_at_fixed_shape_and_sites_GPa": 162}, "structures_r2SCAN": {"about": "The atoms are those nearest the guest, in Å from it, with z along the fault's normal.", "cell_ang": [[7.585, -4.379, 0.0], [0.0, 8.759, 0.0], [-0.594, -0.343, 22.775]], "at_a_height_of_-1.06_ang": ["Pb 0.000 0.000 0.000", "Cu -0.625 1.175 2.249", "Cu 0.705 -1.128 2.249", "Cu 1.315 -2.259 -0.023", "Cu -1.299 2.268 -0.023", "Cu -1.339 -2.284 -0.053", "Cu -2.647 -0.018 -0.053", "Cu 1.336 2.287 -0.055", "Cu 2.649 0.013 -0.055", "Cu 0.004 1.519 -2.215", "Cu 1.317 -0.756 -2.215", "Cu -1.315 -0.759 -2.217", "Cu -1.870 -1.080 2.115", "Cu 1.949 1.125 2.116", "Cu 0.003 -2.911 -2.127", "Cu -2.519 1.458 -2.127", "Cu 2.526 1.458 -2.144", "Cu -0.587 -3.267 2.100", "Cu -3.123 1.125 2.100", "Cu 3.203 -1.074 2.102", "Cu 0.672 3.310 2.102", "Cu -0.599 -0.346 4.215", "Cu -1.869 3.327 2.118", "Cu 1.947 -3.282 2.118", "Cu 0.005 -4.375 -0.044", "Cu -3.786 2.192 -0.044", "Cu 3.790 2.188 -0.061", "Cu -1.257 3.667 -2.129", "Cu 2.547 -2.922 -2.129", "Cu 3.815 -0.742 -2.139"], "at_the_reference": ["Pb 0.000 0.000 0.000", "Cu 1.316 2.280 0.000", "Cu 2.632 0.000 0.000", "Cu -1.316 -2.280 0.000", "Cu -2.632 0.000 0.000", "Cu 1.317 -2.280 0.000", "Cu -1.317 2.280 0.000", "Cu -1.321 -0.763 -2.187", "Cu -1.321 0.763 2.187", "Cu 0.000 1.525 -2.187", "Cu 0.000 -1.525 2.187", "Cu 1.321 -0.763 -2.187", "Cu 1.321 0.763 2.187", "Cu -2.524 -1.457 2.091", "Cu 2.524 1.457 -2.091", "Cu 2.525 -1.458 2.091", "Cu 0.000 -2.915 -2.091", "Cu 0.000 2.915 2.091", "Cu -2.525 1.458 -2.091", "Cu 3.793 2.190 0.000", "Cu 0.000 4.379 0.000", "Cu 3.793 -2.190 0.000", "Cu 3.811 -0.741 -2.092", "Cu -2.548 2.930 2.092", "Cu -1.263 3.672 -2.092", "Cu -1.263 -3.671 2.092", "Cu 1.263 3.671 -2.092", "Cu 1.263 -3.672 2.092", "Cu 2.548 -2.930 -2.092", "Cu -3.811 0.741 2.092"]}, "run_times": ["r²SCAN relaxation of the perfect crystal, in the DFT code (1 atoms): 12 s on 8 vCPUs (AMD EPYC).", "r²SCAN single points of the perfect crystal, in the DFT code (11 atoms): 170 s on 8 vCPUs (AMD EPYC).", "r²SCAN relaxations and single points along a slip, in the DFT code, 2 runs (11 atoms): 108 to 1,056 s each on 16 vCPUs (AMD EPYC).", "a search of a guest's sites and forms on the learned potential PET-MAD (132 atoms): 58 s on 16 vCPUs (Intel Xeon).", "r²SCAN runs of the wide cell without a guest, in the DFT code, 2 runs (132 atoms): 109 to 477 s each on 16 vCPUs (AMD EPYC).", "r²SCAN relaxation and single point of a guest at one site, in the DFT code, 5 runs (132 atoms): 778 to 1,247 s each on 16 vCPUs (AMD EPYC).", "PBEsol search for the perfect crystal's volume, in the DFT code (1 atoms): 4 s on 8 vCPUs (AMD EPYC).", "PBEsol single points on r²SCAN's structures, in the DFT code, 3 runs (132 atoms): 342 to 571 s each on 16 vCPUs (AMD EPYC).", "RPBE search for the perfect crystal's volume, in the DFT code (1 atoms): 6 s on 8 vCPUs (AMD EPYC).", "RPBE single points on r²SCAN's structures, in the DFT code, 3 runs (132 atoms): 403 to 692 s each on 16 vCPUs (AMD EPYC)."]}